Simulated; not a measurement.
{"series": "The 180° wall on (10-10), the zigzag inversion boundary IDB*, in AlN with about 50% of its Al replaced, in arrangement 1", "what_changes": "the guests", "about": "These values are gathered from the members' own records, and the series may have further members that aren't given here. A pair of members is compared in the methods that have both. The methods disagree on it if two put it in opposite orders, each by more than any stated margin, and it's otherwise too close to tell if one is within that margin. Signs are counted likewise. A percentage is null where the mean size is within the margin. Agreement between methods doesn't show that they're right.", "quantities": [{"quantity": "the wall's energy, in mJ/m²", "methods_and_checks": ["Plane-wave PAW DFT at 0 K in the DFT code. The structures are r²SCAN+rVV10's, and the other methods are single points on those, scaled to their own lattices. No directly measured wall energy was found to check these against."], "members": [{"member": "Ga", "r²SCAN+rVV10": 307.0, "r²SCAN": 292.0, "PBEsol": 292.0, "LDA": 311.0, "HSE06": 289.0}, {"member": "Mg and Hf in the ratio 1:1", "r²SCAN+rVV10": 162.0, "r²SCAN": 156.0, "PBEsol": 151.0, "LDA": 159.0, "HSE06": 151.0}, {"member": "Mg and Si in the ratio 1:1", "r²SCAN+rVV10": 226.0, "r²SCAN": 215.0, "PBEsol": 220.0, "LDA": 233.0, "HSE06": 216.0}, {"member": "Mg and Ti in the ratio 1:1", "r²SCAN+rVV10": 170.0, "r²SCAN": 162.0, "PBEsol": 158.0, "LDA": 166.0, "HSE06": 159.0}, {"member": "Mg and Zr in the ratio 1:1", "r²SCAN+rVV10": 149.0, "r²SCAN": 143.0, "PBEsol": 137.0, "LDA": 144.0, "HSE06": 138.0}, {"member": "Sc", "r²SCAN+rVV10": 135.0, "r²SCAN": 132.0, "PBEsol": 123.0, "LDA": 128.0, "HSE06": 129.0}, {"member": "Sc and Ga in the ratio 1:1", "r²SCAN+rVV10": 213.0, "r²SCAN": 203.0, "PBEsol": 197.0, "LDA": 209.0, "HSE06": 200.0}, {"member": "Sc and Y in the ratio 1:1", "r²SCAN+rVV10": 156.0, "r²SCAN": 152.0, "PBEsol": 134.0, "LDA": 141.0, "HSE06": 146.0}, {"member": "Zn and Hf in the ratio 1:1", "r²SCAN+rVV10": 176.0, "r²SCAN": 167.0, "PBEsol": 164.0, "LDA": 174.0, "HSE06": 160.0}, {"member": "Zn and Ti in the ratio 1:1", "r²SCAN+rVV10": 188.0, "r²SCAN": 178.0, "PBEsol": 175.0, "LDA": 186.0, "HSE06": 171.0}], "agreement": {"margin": 10.0, "all methods": {"on_each_member's_sign": {"agree": 10, "disagree": 0}, "on_each_pair's_order": {"agree": 38, "disagree": 0, "too_close_to_tell": 7}}, "r²SCAN against r²SCAN+rVV10": {"on_each_member's_sign": {"agree": 10, "disagree": 0}, "on_each_pair's_order": {"agree": 40, "disagree": 0, "too_close_to_tell": 5}, "mean_difference": -8.2, "mean_absolute_difference_as_percent_of_the_mean_size": 4.4, "mean_absolute_difference_in_changes_between_members_as_percent_of_their_mean_size": 7.7}, "PBEsol against r²SCAN+rVV10": {"on_each_member's_sign": {"agree": 10, "disagree": 0}, "on_each_pair's_order": {"agree": 41, "disagree": 0, "too_close_to_tell": 4}, "mean_difference": -13.1, "mean_absolute_difference_as_percent_of_the_mean_size": 7.0, "mean_absolute_difference_in_changes_between_members_as_percent_of_their_mean_size": 8.0}, "LDA against r²SCAN+rVV10": {"on_each_member's_sign": {"agree": 10, "disagree": 0}, "on_each_pair's_order": {"agree": 41, "disagree": 0, "too_close_to_tell": 4}, "mean_difference": -3.1, "mean_absolute_difference_as_percent_of_the_mean_size": 2.8, "mean_absolute_difference_in_changes_between_members_as_percent_of_their_mean_size": 12.1}, "HSE06 against r²SCAN+rVV10": {"on_each_member's_sign": {"agree": 10, "disagree": 0}, "on_each_pair's_order": {"agree": 39, "disagree": 0, "too_close_to_tell": 6}, "mean_difference": -12.3, "mean_absolute_difference_as_percent_of_the_mean_size": 6.5, "mean_absolute_difference_in_changes_between_members_as_percent_of_their_mean_size": 7.9}}}, {"quantity": "the mean barrier to one step of the wall, in mJ/m²", "methods_and_checks": ["Plane-wave PAW DFT at 0 K in the DFT code. The structures are r²SCAN+rVV10's, and the other methods are single points on those, scaled to their own lattices. These barriers are for a periodic cell, and none has been checked against a measurement. In AlN eight defects' effects on one changed by 100% of their mean size, on average, in a cell of twice the area. The wall was held flat, so that all the rows of atoms in one plane reverse together. A wall that moves row by row meets lower barriers."], "members": [{"member": "Ga", "r²SCAN+rVV10": 554.0, "r²SCAN": 552.0, "PBEsol": 515.0, "LDA": 543.0, "HSE06": 553.0}, {"member": "Mg and Hf in the ratio 1:1", "r²SCAN+rVV10": 225.0, "r²SCAN": 225.0, "PBEsol": 201.0, "LDA": 212.0, "HSE06": 220.0}, {"member": "Mg and Si in the ratio 1:1", "r²SCAN+rVV10": 504.0, "r²SCAN": 506.0, "PBEsol": 464.0, "LDA": 479.0, "HSE06": 505.0}, {"member": "Mg and Ti in the ratio 1:1", "r²SCAN+rVV10": 279.0, "r²SCAN": 278.0, "PBEsol": 252.0, "LDA": 262.0, "HSE06": 273.0}, {"member": "Mg and Zr in the ratio 1:1", "r²SCAN+rVV10": 228.0, "r²SCAN": 227.0, "PBEsol": 201.0, "LDA": 213.0, "HSE06": 219.0}, {"member": "Sc", "r²SCAN+rVV10": 138.0, "r²SCAN": 139.0, "PBEsol": 121.0, "LDA": 126.0, "HSE06": 135.0}, {"member": "Sc and Ga in the ratio 1:1", "r²SCAN+rVV10": 389.0, "r²SCAN": 388.0, "PBEsol": 354.0, "LDA": 373.0, "HSE06": 386.0}, {"member": "Sc and Y in the ratio 1:1", "r²SCAN+rVV10": 223.0, "r²SCAN": 223.0, "PBEsol": 201.0, "LDA": 212.0, "HSE06": 220.0}, {"member": "Zn and Hf in the ratio 1:1", "r²SCAN+rVV10": 270.0, "r²SCAN": 269.0, "PBEsol": 240.0, "LDA": 253.0, "HSE06": 265.0}, {"member": "Zn and Ti in the ratio 1:1", "r²SCAN+rVV10": 308.0, "r²SCAN": 307.0, "PBEsol": 273.0, "LDA": 284.0, "HSE06": 305.0}], "agreement": {"margin": 10.0, "all methods": {"on_each_member's_sign": {"agree": 10, "disagree": 0}, "on_each_pair's_order": {"agree": 41, "disagree": 0, "too_close_to_tell": 4}}, "r²SCAN against r²SCAN+rVV10": {"on_each_member's_sign": {"agree": 10, "disagree": 0}, "on_each_pair's_order": {"agree": 41, "disagree": 0, "too_close_to_tell": 4}, "mean_difference": -0.4, "mean_absolute_difference_as_percent_of_the_mean_size": 0.3, "mean_absolute_difference_in_changes_between_members_as_percent_of_their_mean_size": 0.9}, "PBEsol against r²SCAN+rVV10": {"on_each_member's_sign": {"agree": 10, "disagree": 0}, "on_each_pair's_order": {"agree": 41, "disagree": 0, "too_close_to_tell": 4}, "mean_difference": -29.6, "mean_absolute_difference_as_percent_of_the_mean_size": 9.5, "mean_absolute_difference_in_changes_between_members_as_percent_of_their_mean_size": 6.0}, "LDA against r²SCAN+rVV10": {"on_each_member's_sign": {"agree": 10, "disagree": 0}, "on_each_pair's_order": {"agree": 41, "disagree": 0, "too_close_to_tell": 4}, "mean_difference": -16.1, "mean_absolute_difference_as_percent_of_the_mean_size": 5.2, "mean_absolute_difference_in_changes_between_members_as_percent_of_their_mean_size": 3.8}, "HSE06 against r²SCAN+rVV10": {"on_each_member's_sign": {"agree": 10, "disagree": 0}, "on_each_pair's_order": {"agree": 41, "disagree": 0, "too_close_to_tell": 4}, "mean_difference": -3.7, "mean_absolute_difference_as_percent_of_the_mean_size": 1.3, "mean_absolute_difference_in_changes_between_members_as_percent_of_their_mean_size": 2.1}}}]}